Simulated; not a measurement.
{"formula": "Pd16SbP5", "space_group": "P-1", "property": "orbital make-up of the electronic states", "method": {"name": "r²SCAN, with Löwdin's projections of the states", "program": "our DFT code", "known_error": "In our tests on 61 crystals, our DFT code and VASP agreed within 0.05 eV on a centre and 1 point on a share nine times in ten, but another choice of orbitals often changes a share by 10 to 60% of itself, and typically moves a centre by 0.1 eV, or by 0.3 for an early metal's d and 0.7 for a metal's p."}, "notes": ["Our DFT code projects the states on free atoms' orbitals, made orthogonal by Löwdin's method, and our own script averages over energy, so counts and shares are approximate.", "A shell's centre is the mean energy of the middle 80% of its filled states, over all its element's atoms, and its marks are the means around their 10% and 90% points. Its count includes its share of the bonds, so a formally empty shell has one too.", "Energies are from the Fermi level, and states are counted down to −12 eV, or −17 for Sb 5s, Sb 5p and P 3p. A shell may have gaps between its marks, so its centre is a mean and needn't be a level. Weight in a distant band can pull a mark far out, and the centre too.", "Densities of states are of both spins, and are converged to about 5%, except beside narrow peaks and in dips. Those at the Fermi level are averaged over about 0.1 eV, so beside a steep edge they take in its tail.", "The rest of the states lies in shells that aren't named, such as most elements' outer s, or in no orbital, as between the atoms. Most metals' empty p shells aren't projected on, so their neighbours' counts and shares take in part of that weight.", "These states are calculated without spin–orbit coupling, which would split Sb 5p."], "values": {"filled_shells": {"Pd 4d": {"electrons_per_atom": 9.2, "centre_eV": -3.23, "lower_mark_eV": -5.6, "upper_mark_eV": -1.3}, "Sb 5s": {"electrons_per_atom": 1.5, "centre_eV": -10.51, "lower_mark_eV": -11.2, "upper_mark_eV": -2.7}, "Sb 5p": {"electrons_per_atom": 3.3, "centre_eV": -4.74, "lower_mark_eV": -6.7, "upper_mark_eV": -0.9}, "P 3p": {"electrons_per_atom": 3.5, "centre_eV": -5.18, "lower_mark_eV": -7.0, "upper_mark_eV": -1.0}}, "states_at_the_fermi_level_per_eV_per_atom": 0.39, "mean_states_per_eV_per_atom_in_ranges_from_the_fermi_level": {"−1.5 to 0 eV": 0.72, "−0.3 to 0 eV": 0.44, "0 to 0.3 eV": 0.29, "0 to 1.5 eV": 0.35}, "shares_at_the_fermi_level_percent": {"Pd 4d": 53, "P 3p": 25, "Sb 5p": 5, "Sb 5s": 1, "the rest": 15}, "states_at_the_fermi_level_per_eV_per_atom_of_its_element": {"Pd 4d": 0.28, "Sb 5s": 0.075, "Sb 5p": 0.46, "P 3p": 0.43}}, "structure": {"cell": {"a": 7.4, "b": 7.381, "c": 7.432, "alpha": 79.84, "beta": 67.99, "gamma": 60.22}, "sites": [["Pd", "2i", 0.0657, 0.6365, 0.2419], ["Pd", "2i", 0.0543, 0.6366, 0.8563], ["Pd", "2i", 0.1769, 0.9361, 0.619], ["Pd", "2i", 0.2401, 0.2182, 0.3417], ["Pd", "2i", 0.3077, 0.8376, 0.2132], ["Pd", "2i", 0.3353, 0.0882, 0.853], ["Pd", "2i", 0.3977, 0.366, 0.558], ["Pd", "2i", 0.439, 0.6345, 0.8547], ["Sb", "1a", 0, 0, 0], ["P", "1f", 0.5, 0, 0.5], ["P", "2i", 0.1403, 0.6872, 0.5006], ["P", "2i", 0.3201, 0.3607, 0.0019]], "relaxed_in": "r²SCAN", "starting_structure": "a guess, made by putting other elements into another crystal's structure, and relaxing or resizing it with learned potentials"}, "ground_state": {"method": "r²SCAN", "program": "our DFT code", "energy_above_hull_meV_per_atom": 24, "magnetic_order": "none"}, "notes_on_the_results": {"notes": ["Within 1.5 eV of the Fermi level the density of states, per eV and atom and averaged over about 0.1 eV, is highest (1.36) at the lower end of that range. Within 1.5 eV of the Fermi level it is lowest (0.20) at +0.45 eV."]}, "run_times": {"this_property": ["Our DFT code, r²SCAN single point with density of states (22 atoms, 180 k-points, 1,100-point k-mesh for the density of states): 7.1 min on 16 vCPUs (Intel Xeon)."]}}